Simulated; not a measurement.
{"series": "Wet etching by water, helped by F⁻, with 3 further water molecules: Si–NH₂, with NH₂ or NHSiH₃ on the centre", "what_changes": "the number of NHSiH₃ groups on the centre", "about": "These values are gathered from the members' own records, and the series may have further members that aren't given here. A pair of members is compared in the methods that have both. The methods disagree on it if two put it in opposite orders, each by more than any stated margin, and it's otherwise too close to tell if one is within that margin. Signs are counted likewise. A percentage is null where the mean size is within the margin. Agreement between methods doesn't show that they're right.", "quantities": [{"quantity": "the free-energy barrier at 25 °C, in kJ/mol, as the largest rise from the separate reactants, their complex or an intermediate", "methods_and_checks": ["Each cluster is a free molecule, whose name gives the bond that breaks after a dash, or as atoms 1 and 2 of its SMILES, and one step's rate isn't a film's etch rate. The functionals' values are def2-TZVPD single points by PySCF 2.15.1, in SMD water unless another continuum is named, on B3LYP-D4's structures, which a learned potential proposed, and with B3LYP-D4's vibrations. Any CCSD(T) is Psi4 1.11's DLPNO, with MP2's correction to the basis limit and ωB97M-V's solvation. The separate reactants are the cluster alone, and the etchant with its waters, each at 1 mol/L but for water, which is pure. Every method's barrier is along the path whose top is the lowest found by ωB97M-V, though it may start from a minimum beside that path, and every method's highest free energy is on that same path, which needn't be the lowest by the other methods. These calculations missed their check against measurements. ωB97M-V's barriers are 13 kJ/mol (17%) off on average for molecules in water, and order 49 of 53 clearly different pairs rightly, but its differences are about as far off as the measured ones are large. Against films' etch rates it's 27 kJ/mol (30%) off for Si, Ge and their compounds, and 44 (54%) too low for metals' oxides. It orders only 24 of 35 clear pairs of films rightly, and wrongly makes nitride faster than silica in dilute HF, and Ge slower than Si in H₂O₂.", "Water's own path also runs in such a bath, so a barrier above water's doesn't mean that this etchant slows the step."], "members": [{"member": "Si(NH₂)₃–NH₂", "note": "Associative.", "ωB97M-V": 110.5, "PBE0-D3(BJ)": 104.3, "r²SCAN-D4": 96.0, "LC-ωPBE-D3(BJ)": 111.0, "CCSD(T)": 120.9, "ωB97M-V in C-PCM": 115.1}, {"member": "Si(NHSiH₃)₃–NH₂", "note": "Associative.", "ωB97M-V": 121.4, "PBE0-D3(BJ)": 115.5, "r²SCAN-D4": 106.4, "LC-ωPBE-D3(BJ)": 123.5, "ωB97M-V in C-PCM": 121.6}], "agreement": {"margin": 4.0, "all methods": {"on_each_member's_sign": {"agree": 2, "disagree": 0}, "on_each_pair's_order": {"agree": 1, "disagree": 0}}, "PBE0-D3(BJ) against ωB97M-V": {"on_each_member's_sign": {"agree": 2, "disagree": 0}, "on_each_pair's_order": {"agree": 1, "disagree": 0}, "mean_difference": -6.05, "mean_absolute_difference_as_percent_of_the_mean_size": 5.2, "mean_absolute_difference_in_changes_between_members_as_percent_of_their_mean_size": 2.8}, "r²SCAN-D4 against ωB97M-V": {"on_each_member's_sign": {"agree": 2, "disagree": 0}, "on_each_pair's_order": {"agree": 1, "disagree": 0}, "mean_difference": -14.8, "mean_absolute_difference_as_percent_of_the_mean_size": 12.7, "mean_absolute_difference_in_changes_between_members_as_percent_of_their_mean_size": 4.6}, "LC-ωPBE-D3(BJ) against ωB97M-V": {"on_each_member's_sign": {"agree": 2, "disagree": 0}, "on_each_pair's_order": {"agree": 1, "disagree": 0}, "mean_difference": 1.3, "mean_absolute_difference_as_percent_of_the_mean_size": 1.1, "mean_absolute_difference_in_changes_between_members_as_percent_of_their_mean_size": 14.7}, "ωB97M-V in C-PCM against ωB97M-V": {"on_each_member's_sign": {"agree": 2, "disagree": 0}, "on_each_pair's_order": {"agree": 1, "disagree": 0}, "mean_difference": 2.4, "mean_absolute_difference_as_percent_of_the_mean_size": 2.1, "mean_absolute_difference_in_changes_between_members_as_percent_of_their_mean_size": 40.4}}}, {"quantity": "the path's highest free energy above the separate reactants at 25 °C, in kJ/mol", "methods_and_checks": ["Each cluster is a free molecule, whose name gives the bond that breaks after a dash, or as atoms 1 and 2 of its SMILES, and one step's rate isn't a film's etch rate. The functionals' values are def2-TZVPD single points by PySCF 2.15.1, in SMD water unless another continuum is named, on B3LYP-D4's structures, which a learned potential proposed, and with B3LYP-D4's vibrations. Any CCSD(T) is Psi4 1.11's DLPNO, with MP2's correction to the basis limit and ωB97M-V's solvation. The separate reactants are the cluster alone, and the etchant with its waters, each at 1 mol/L but for water, which is pure. Every method's barrier is along the path whose top is the lowest found by ωB97M-V, though it may start from a minimum beside that path, and every method's highest free energy is on that same path, which needn't be the lowest by the other methods. These calculations missed their check against measurements. ωB97M-V's barriers are 13 kJ/mol (17%) off on average for molecules in water, and order 49 of 53 clearly different pairs rightly, but its differences are about as far off as the measured ones are large. Against films' etch rates it's 27 kJ/mol (30%) off for Si, Ge and their compounds, and 44 (54%) too low for metals' oxides. It orders only 24 of 35 clear pairs of films rightly, and wrongly makes nitride faster than silica in dilute HF, and Ge slower than Si in H₂O₂.", "Water's own path also runs in such a bath, so a barrier above water's doesn't mean that this etchant slows the step."], "members": [{"member": "Si(NH₂)₃–NH₂", "ωB97M-V": 110.5, "PBE0-D3(BJ)": 104.3, "r²SCAN-D4": 96.0, "LC-ωPBE-D3(BJ)": 111.0, "CCSD(T)": 120.9, "ωB97M-V in C-PCM": 115.1}, {"member": "Si(NHSiH₃)₃–NH₂", "ωB97M-V": 121.4, "PBE0-D3(BJ)": 115.5, "r²SCAN-D4": 106.4, "LC-ωPBE-D3(BJ)": 123.5, "ωB97M-V in C-PCM": 121.6}], "agreement": {"margin": 4.0, "all methods": {"on_each_member's_sign": {"agree": 2, "disagree": 0}, "on_each_pair's_order": {"agree": 1, "disagree": 0}}, "PBE0-D3(BJ) against ωB97M-V": {"on_each_member's_sign": {"agree": 2, "disagree": 0}, "on_each_pair's_order": {"agree": 1, "disagree": 0}, "mean_difference": -6.05, "mean_absolute_difference_as_percent_of_the_mean_size": 5.2, "mean_absolute_difference_in_changes_between_members_as_percent_of_their_mean_size": 2.8}, "r²SCAN-D4 against ωB97M-V": {"on_each_member's_sign": {"agree": 2, "disagree": 0}, "on_each_pair's_order": {"agree": 1, "disagree": 0}, "mean_difference": -14.8, "mean_absolute_difference_as_percent_of_the_mean_size": 12.7, "mean_absolute_difference_in_changes_between_members_as_percent_of_their_mean_size": 4.6}, "LC-ωPBE-D3(BJ) against ωB97M-V": {"on_each_member's_sign": {"agree": 2, "disagree": 0}, "on_each_pair's_order": {"agree": 1, "disagree": 0}, "mean_difference": 1.3, "mean_absolute_difference_as_percent_of_the_mean_size": 1.1, "mean_absolute_difference_in_changes_between_members_as_percent_of_their_mean_size": 14.7}, "ωB97M-V in C-PCM against ωB97M-V": {"on_each_member's_sign": {"agree": 2, "disagree": 0}, "on_each_pair's_order": {"agree": 1, "disagree": 0}, "mean_difference": 2.4, "mean_absolute_difference_as_percent_of_the_mean_size": 2.1, "mean_absolute_difference_in_changes_between_members_as_percent_of_their_mean_size": 40.4}}}]}